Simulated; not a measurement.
{"material": "P6₃/mmc Nb₄AlC₃(0001) on R-3c LaAlO₃(0001)", "family": "metals on semiconductors and insulators", "design": {"substrate": "LaAlO3", "film": "Nb4AlC3", "fit": 1}, "method": "One abrupt interface between two stoichiometric slabs in vacuum, at 0 K, with the film strained to the substrate. Indices are on the axes of each space group's standard setting. Each crystal was relaxed beforehand in r²SCAN+rVV10 in VASP. The learned potential PET-MAD ranked its faces and endings, and with D3 chose the arrangement, and but for magnetic metals and some other magnets set the film's thinning and inner displacements and each slab's far face, which DFT holds as they are. r²SCAN+rVV10 in our DFT code (PAW, 480 eV, dipole correction) relaxed up to 6 Å on each side of the interface, and the same atoms of each slab alone, for up to three pairs of endings. The values are those of the pair with the highest work of separation less the cost of its two cuts, which is the potential's less what the bare slabs gain in DFT. Band edges are those of the unstrained bulk crystals in HSE06, plus any spin–orbit shift from r²SCAN in VASP, lined up by the atoms' potentials in each slab's middle, and followed to the interface along any field there.", "check_against_measurements": {"summary": "The barriers were compared with published measurements on 249 pairs, whatever face was measured and with a pair's two barriers related by its measured gap, and were 0.45 eV off for electrons and 0.53 for holes (root mean square), with the largest misses on wide gaps. Their differences between two substrates under one metal beat predicting none, though for electrons only narrowly without the gaps of over 5 eV, but those between two metals on one substrate didn't: they were 0.44 eV off against 0.38, though 70% of those measured at 0.2 eV or more had the right sign. The works were compared with those of 62 pairs, mostly from liquid drops on ceramics or glass and then raised by 28% (the median by which the solid metals' calculated surface energies exceed their liquids' measured surface tensions), and were 0.76 J/m² too high on average, most of all on nitrides, SiC and diamond, and their differences were worse than predicting none (1.04 against 0.54 J/m²). The dipole is unchecked. Where two metals' barriers were calculated to differ by 0.65 eV or more, the measured difference was typically a third of that, so a ranking of metals is the calculation's, and may not hold in real contacts. The 25 electron barriers that were calculated at 0.6 eV or less, with 1.5 eV or more for holes, were 0.5 eV too low on average. About a fifth of the library was added after this comparison: most of its magnets, ordered alloys and semimetals, every crystal of over 24 atoms, and those with Pr, Nd or a noble gas. Eleven electron barriers with those metals, seven of them Cr's, were then 0.77 eV off, or 0.43 without Cr on BN, which was 2.2 eV too low. Three more were stopped unfinished.", "properties": {"electron barrier": {"bar": "missed, with an error in a change of substrate of 0.63 eV, against a bar of 0.40 and 1.31 for predicting no change", "least_change_taken_as_resolved": "0.65 eV"}, "hole barrier": {"bar": "missed, with an error in a change of substrate of 0.80 eV, against a bar of 0.40 and 1.71 for predicting no change", "least_change_taken_as_resolved": "0.8 eV"}}, "failed": {"a barrier's change between two metals on one substrate": "an error of 0.44 eV, against a bar of 0.40 and 0.38 for predicting no change", "work of separation": "an error in a change of 1.04 J/m², against a bar of 0.45 and 0.54 for predicting no change"}}, "known_limit": "Against measurements of liquid metals on crystals with a gap, this method's works of separation did worse than predicting no change. They are those of ideal, clean faces, and can be many times the measured ones, above all on diamond, SiC and nitrides.", "warnings": ["Nothing tests how far the two crystals would react in time, or whether this interface could be grown. Other faces, endings or oxygen contents can give very different values."], "caution": "Some of these results are doubtful; see the notes after them.", "substrate": {"formula": "LaAlO3", "space_group": "R-3c", "lattice_lengths_A": [5.35, 5.35, 13.066], "face": "(0001)", "cells_in_the_ending": 2, "outer_planes_before_relaxing": "LaO₃, Al₂ at 1.1 Å, La₂O₆ at 2.2 Å", "on_the_relaxed_bare_face": "each element's outermost atom lies at a depth of 0.0 Å for O, 0.2 Å for La and 1.4 Å for Al", "hse06_gap_eV": 5.24, "r2scan_rvv10_gap_without_spin_orbit_coupling_eV": 4.34, "spin_orbit_coupling_included": true, "bare_ionisation_energy_eV": 7.07, "bare_electron_affinity_eV": 1.82}, "film": {"formula": "Nb4AlC3", "space_group": "P6_3/mmc", "lattice_lengths_A": [3.135, 3.135, 24.262], "face": "(0001)", "cells_in_the_ending": 1, "outer_planes_before_relaxing": "Al, Nb at 2.3 Å", "on_the_relaxed_bare_face": "each element's outermost atom lies at a depth of 0.0 Å for Al, 2.3 Å for Nb and 3.5 Å for C", "note": "The lattice lengths are the unstrained crystal's, and the bare levels the strained film's.", "bare_work_function_eV": 4.32}, "fit": "6 cells of Nb₄AlC₃(0001) on 2 of LaAlO₃(0001), with [1-100] along [2-1-10], in 49.6 Å² and 138 atoms; the film is strained by −1.5% and −1.5% in the plane and +1.3% along its normal", "values": {"electron_barrier_eV": 1.73, "hole_barrier_eV": 3.51, "work_of_separation_J_per_m2": 1.91, "shortest_distance_across_A": 1.77, "interface_dipole_eV": 0.77}, "standard_errors": {}, "definitions": {"electron_barrier_eV": "The substrate's conduction edge less the Fermi level.", "hole_barrier_eV": "The Fermi level less the substrate's valence edge.", "work_of_separation_J_per_m2": "The energy to part the interface into two relaxed slabs, with the film still strained.", "shortest_distance_across_A": "The shortest distance between an atom of the substrate and one of the film.", "interface_dipole_eV": "How far joining raises the film's levels against the substrate's, from where a common vacuum level puts them."}, "search": ["the learned potential PET-MAD, with D3's dispersion, relaxed 32 placings of 2 pairs of endings, and has a work of separation of 1.75 J/m² for this one", "LaAlO₃(0001) is made neutral by a partly filled outer plane, and ends, before relaxing and in 2 cells of its face, in LaO₃, Al₂ at 1.1 Å, La₂O₆ at 2.2 Å", "Nb₄AlC₃ ends, before relaxing and in one cell of its face, in Al, Nb at 2.3 Å"], "other_endings": ["in the same DFT with Nb₄AlC₃ ending in Nb, C at 1.2 Å, Nb at 2.5 Å, which ranks 0.35 J/m² behind: electron barrier 1.22 eV, hole barrier 4.02 eV, dipole +1.56 eV and work of separation 1.49 J/m², with a bare work function of 4.60 eV for Nb₄AlC₃ and Nb–O nearest across (its joined cell's furthest atom, of Nb, moved 0.40 Å)"], "bonding": "shortest distance across 1.77 Å (Al–O, the film's atom first); contacts within 1.17 times their covalent radii and 0.7 Å of both atoms' shortest: Al–O 6.1 per nm² at 1.77–1.78 Å, Al–La 4.0 per nm² at 3.14–3.18 Å", "structure": {"cell_A": [[-2.675, 4.633, 0.0], [-8.024, -4.633, 0.0], [0.0, 0.0, 44.8]], "symbols": "La O O O Al Al La O O O La O O O Al Al La O O O La O O O Al Al La O O O La O O O Al Al La O O O La O O O Al Al La O O O La O O O Al Al La O O O La O O O Al Al La O O O La O O O Al Al La O O O La O O O Al Al O O La O Nb C Nb C Nb C Nb Al Nb C Nb C Nb C Nb Al Nb C Nb C Nb C Nb Al Nb C Nb C Nb C Nb Al Nb C Nb C Nb C Nb Al Nb C Nb C Nb C Nb Al", "substrate_atoms": 90, "positions_from_the_learned_potential_A": [[-5.33, -2.93, 7.01], [-9.3, -0.27, 7.31], [-6.59, -0.94, 7.17], [-5.95, 2.6, 6.75], [-5.38, 3.04, 8.28], [-8.06, -1.29, 8.19], [-10.66, -0.0, 9.16], [-4.15, -2.18, 9.21], [-6.78, -2.53, 9.15], [-7.77, -0.01, 9.42], [-5.39, -0.01, 9.25], [-9.33, -2.22, 9.17], [-4.11, 2.17, 9.14], [-2.52, -0.04, 9.08], [-5.38, -3.07, 10.33], [-2.65, 1.53, 10.14], [-2.63, -1.51, 11.42], [-9.31, 0.68, 11.41], [-6.61, 1.01, 11.44], [-5.56, -1.49, 11.33], [-8.07, -1.58, 11.38], [-3.94, 0.64, 11.32], [-1.3, 0.87, 11.36], [-2.8, 3.09, 11.32], [-8.02, -4.63, 12.44], [-5.36, 0.02, 12.45], [-5.35, -3.09, 13.54], [-1.41, -0.64, 13.54], [-4.09, -0.9, 13.54], [-5.2, 1.54, 13.54], [-2.67, 1.54, 13.54], [-6.76, -0.64, 13.54], [-9.44, -0.9, 13.54], [-7.87, -3.09, 13.54], [-2.67, -1.54, 14.63], [-8.02, -1.54, 14.63], [-2.67, 4.63, 15.72], [-6.61, 2.19, 15.72], [-3.94, 2.45, 15.72], [-2.83, -0.0, 15.72], [-5.35, -0.0, 15.72], [-1.26, 2.19, 15.72], [-6.61, -2.19, 15.72], [-8.17, -0.0, 15.72], [-5.35, -3.09, 16.81], [-2.67, 1.54, 16.81], [-2.67, -1.54, 17.9], [-6.76, -3.73, 17.9], [-1.41, 0.64, 17.9], [-2.52, 3.09, 17.9], [-8.02, -1.54, 17.9], [-4.09, 0.9, 17.9], [-6.76, 0.64, 17.9], [-5.2, -1.54, 17.9], [-0.0, -0.0, 18.99], [-5.35, -0.0, 18.99], [-5.35, -3.09, 20.08], [-3.94, 3.73, 20.08], [-9.29, -0.64, 20.08], [-8.17, -3.09, 20.08], [-2.67, 1.54, 20.08], [-6.61, -0.9, 20.08], [-3.94, -0.64, 20.08], [-5.5, 1.54, 20.08], [-5.34, 3.07, 21.17], [-8.03, -1.54, 21.16], [-7.99, -4.6, 22.19], [-4.06, -2.22, 22.28], [-6.73, -2.37, 22.25], [-7.94, 0.0, 22.25], [-5.38, -0.03, 22.21], [-9.41, -2.23, 22.24], [-4.09, 2.13, 22.24], [-2.5, -0.04, 22.31], [-5.37, -3.08, 23.41], [-2.66, 1.55, 23.29], [-5.45, 3.02, 24.44], [-9.42, 0.73, 24.34], [-6.64, 0.76, 24.38], [-5.41, -1.51, 24.46], [-7.95, -1.47, 24.44], [-3.9, 0.62, 24.5], [-1.26, 1.04, 24.53], [-2.89, 3.12, 24.31], [-2.67, 4.62, 25.38], [-5.39, 0.02, 25.47], [-1.36, -0.68, 26.46], [-5.26, 1.55, 26.47], [-2.73, 1.67, 26.39], [-9.43, -0.86, 26.41], [-2.65, 1.56, 38.05], [-3.54, 0.02, 36.93], [-1.76, 0.02, 35.54], [-2.65, 1.56, 34.23], [-3.54, 0.02, 32.86], [-1.77, 0.05, 31.55], [-2.63, 1.53, 30.18], [-3.98, -0.62, 28.24], [-5.33, 0.02, 38.05], [-6.22, -1.52, 36.93], [-4.43, -1.52, 35.54], [-5.32, 0.02, 34.23], [-6.22, -1.52, 32.87], [-4.46, -1.55, 31.56], [-5.36, 0.03, 30.42], [-6.41, -1.22, 28.03], [-2.65, -1.52, 38.05], [-6.22, 1.56, 36.93], [-4.43, 1.56, 35.54], [-2.65, -1.52, 34.23], [-6.22, 1.57, 32.87], [-4.38, 1.56, 31.53], [-5.33, 3.09, 30.41], [-5.79, 1.51, 28.17], [-8.0, -1.52, 38.05], [-8.89, -3.07, 36.93], [-7.11, -3.07, 35.54], [-8.0, -1.52, 34.23], [-8.89, -3.07, 32.85], [-7.07, -3.06, 31.56], [-7.99, -1.49, 30.42], [-8.15, -3.03, 28.25], [-5.33, -3.07, 38.05], [-8.89, 0.02, 36.93], [-7.11, 0.02, 35.54], [-5.32, -3.07, 34.23], [-8.89, 0.03, 32.87], [-7.14, 0.08, 31.55], [-5.35, -3.03, 30.17], [-9.08, -0.42, 28.12], [-8.0, -4.61, 38.05], [-3.54, 3.11, 36.93], [-9.78, -1.52, 35.54], [-8.0, -4.61, 34.23], [-3.54, 3.1, 32.85], [-1.78, 3.06, 31.54], [-10.65, 0.01, 30.41], [-1.35, -0.71, 28.24]], "relaxed_positions_A": [[-5.33, -2.93, 7.01], [-9.3, -0.27, 7.31], [-6.59, -0.94, 7.17], [-5.95, 2.6, 6.75], [-5.38, 3.04, 8.28], [-8.06, -1.29, 8.19], [-10.66, -0.0, 9.16], [-4.15, -2.18, 9.21], [-6.78, -2.53, 9.15], [-7.77, -0.01, 9.42], [-5.39, -0.01, 9.25], [-9.33, -2.22, 9.17], [-4.11, 2.17, 9.14], [-2.52, -0.04, 9.08], [-5.38, -3.07, 10.33], [-2.65, 1.53, 10.14], [-2.63, -1.51, 11.42], [-9.31, 0.68, 11.41], [-6.61, 1.01, 11.44], [-5.56, -1.49, 11.33], [-8.07, -1.58, 11.38], [-3.94, 0.64, 11.32], [-1.3, 0.87, 11.36], [-2.8, 3.09, 11.32], [-8.02, -4.63, 12.44], [-5.36, 0.02, 12.45], [-5.35, -3.09, 13.54], [-1.41, -0.64, 13.54], [-4.09, -0.9, 13.54], [-5.2, 1.54, 13.54], [-2.67, 1.54, 13.54], [-6.76, -0.64, 13.54], [-9.44, -0.9, 13.54], [-7.87, -3.09, 13.54], [-2.67, -1.54, 14.63], [-8.02, -1.54, 14.63], [-2.67, 4.63, 15.72], [-6.61, 2.19, 15.72], [-3.94, 2.45, 15.72], [-2.83, 0.0, 15.72], [-5.35, 0.0, 15.72], [-1.26, 2.19, 15.72], [-6.61, -2.19, 15.72], [-8.17, 0.0, 15.72], [-5.35, -3.09, 16.81], [-2.67, 1.54, 16.81], [-2.67, -1.54, 17.9], [-6.76, -3.73, 17.9], [-1.41, 0.64, 17.9], [-2.52, 3.09, 17.9], [-8.02, -1.54, 17.9], [-4.09, 0.9, 17.9], [-6.76, 0.64, 17.9], [-5.2, -1.54, 17.9], [0.0, 0.0, 18.99], [-5.35, 0.0, 18.99], [-5.35, -3.09, 20.08], [-3.94, 3.73, 20.08], [-9.29, -0.64, 20.08], [-8.17, -3.09, 20.08], [-2.67, 1.54, 20.08], [-6.61, -0.9, 20.08], [-3.94, -0.64, 20.08], [-5.5, 1.54, 20.08], [-5.34, 3.08, 21.18], [-8.03, -1.54, 21.17], [-8.0, -4.6, 22.24], [-4.08, -2.2, 22.28], [-6.73, -2.37, 22.26], [-7.93, 0.02, 22.25], [-5.38, -0.02, 22.24], [-9.42, -2.21, 22.24], [-4.09, 2.13, 22.24], [-2.5, -0.03, 22.31], [-5.37, -3.08, 23.41], [-2.67, 1.56, 23.31], [-5.44, 3.04, 24.48], [-9.4, 0.72, 24.35], [-6.63, 0.78, 24.37], [-5.42, -1.5, 24.46], [-7.96, -1.46, 24.46], [-3.91, 0.63, 24.51], [-1.27, 1.04, 24.53], [-2.88, 3.15, 24.32], [-2.66, 4.64, 25.42], [-5.41, 0.01, 25.49], [-1.34, -0.71, 26.48], [-5.29, 1.52, 26.52], [-2.74, 1.7, 26.4], [-9.4, -0.85, 26.45], [-2.63, 1.47, 38.09], [-3.52, -0.07, 36.97], [-1.73, -0.07, 35.58], [-2.63, 1.47, 34.26], [-3.51, -0.06, 32.91], [-1.73, -0.07, 31.61], [-2.6, 1.42, 30.3], [-3.94, -0.55, 28.24], [-5.3, -0.07, 38.09], [-6.19, -1.62, 36.97], [-4.41, -1.62, 35.58], [-5.3, -0.07, 34.26], [-6.19, -1.62, 32.92], [-4.42, -1.62, 31.62], [-5.33, -0.06, 30.46], [-6.31, -1.35, 27.96], [-2.63, -1.62, 38.09], [-6.19, 1.47, 36.97], [-4.41, 1.47, 35.58], [-2.63, -1.62, 34.26], [-6.2, 1.48, 32.92], [-4.38, 1.46, 31.6], [-5.31, 2.99, 30.44], [-5.97, 1.43, 28.15], [-7.98, -1.62, 38.09], [-8.87, -3.16, 36.97], [-7.08, -3.16, 35.58], [-7.97, -1.62, 34.26], [-8.87, -3.16, 32.91], [-7.07, -3.15, 31.62], [-7.97, -1.59, 30.44], [-8.15, -3.06, 28.2], [-5.3, -3.16, 38.09], [-8.87, -0.07, 36.97], [-7.08, -0.07, 35.58], [-5.3, -3.16, 34.26], [-8.87, -0.06, 32.92], [-7.11, -0.04, 31.61], [-5.32, -3.13, 30.3], [-8.9, -0.33, 28.09], [-7.98, -4.71, 38.09], [-3.52, 3.02, 36.97], [-9.76, -1.62, 35.58], [-7.97, -4.7, 34.26], [-3.51, 3.01, 32.89], [-1.73, 2.98, 31.59], [-10.62, -0.08, 30.43], [-1.4, -0.66, 28.26]], "largest_force_eV_per_A": 0.074}, "notes_on_the_results": {"warnings": ["LaAlO₃'s bare levels, and so the dipole, are those of its partly filled plane, and may be far from a real surface's. So may the line-up, where the crystals hardly bond."]}, "run_times": ["structure search with the learned potential PET-MAD and D3 (138 atoms): 386 s on 16 vCPUs (AMD EPYC).", "r²SCAN+rVV10 potentials and edges of a bulk crystal in our DFT code (10 atoms): 9 s on 16 vCPUs (Intel Xeon).", "HSE06 band edges of a bulk crystal in our DFT code (10 atoms): 6 s on 16 vCPUs (AMD EPYC).", "r²SCAN+rVV10 relaxation of a slab in our DFT code, 5 runs (48 to 138 atoms): 29 to 445 s each on 16 vCPUs (AMD EPYC, Intel Xeon).", "r²SCAN+rVV10 single point of a slab in our DFT code, 5 runs (48 to 138 atoms): 20 to 209 s each on 16 vCPUs (AMD EPYC, Intel Xeon)."]}